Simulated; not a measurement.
{"formula": "TaNi2Sb2", "space_group": "Pnma", "property": "plasma frequency and Fermi velocity", "method": {"name": "r²SCAN+rVV10", "program": "The DFT code and BoltzTraP2 26.3.1", "known_error": "In our tests on 28 metals, its plasma frequencies missed the measured ones by 13% in the median and were mostly too high, most of all in the magnets Fe and FeSn, at 1.7 and 2.6 times the measured."}, "notes": ["BoltzTraP2 interpolated the bands from 654 irreducible k-points. The sums over the Fermi surface are at 300 K, without spin–orbit coupling. The plasma frequency is Drude's, unscreened. All electrons are taken to have one mean free path λ, which isn't calculated. Correlations that make electrons heavier are left out."], "values": {"plasma_frequency_eV": 4.0, "rms_fermi_velocity_1e5_m_per_s": 4.91, "resistivity_times_mean_free_path_1e-16_ohm_m2": 16.2, "lowest_plasma_frequency_eV": 1.03, "highest_plasma_frequency_eV": 6.22, "resistivity_times_mean_free_path_along_best_axis_1e-16_ohm_m2": 7.03, "resistivity_times_mean_free_path_along_worst_axis_1e-16_ohm_m2": 191}, "structure": {"cell": {"a": 6.444, "b": 3.252, "c": 18.212}, "sites": [["Ta", "4c", 0.1076, 0.25, 0.2277], ["Ni", "4c", 0.0905, 0.25, 0.6864], ["Ni", "4c", 0.1954, 0.25, 0.8154], ["Sb", "4c", 0.1036, 0.25, 0.4002], ["Sb", "4c", 0.3908, 0.25, 0.5899]], "relaxed_in": "r²SCAN+rVV10", "starting_structure": "a guess, made by putting other elements into another crystal's structure, and relaxing or resizing it with learned potentials"}, "ground_state": {"method": "r²SCAN+rVV10", "program": "dft", "energy_above_hull_meV_per_atom": 92, "magnetic_order": "none"}, "notes_on_the_results": {"notes": ["The plasma frequency is 6.22 eV along b, 2.88 along a and 1.03 along c, with a root mean square of 4.00. On their own k-mesh, these sums have 0.48 states per eV and atom at the Fermi level.", "The resistivity times λ is 7.03 × 10⁻¹⁶ Ω m² along b, 26.1 along a and 191 along c, with a harmonic mean of 16.2."]}, "run_times": {"this_property": ["r²SCAN+rVV10 single point with band energies, 7 runs (20 atoms, 140 k-points): from 33 s (bands at 51 k-points) to 2.5 min (bands at 320 k-points) on 16 vCPUs, summing to 9.0 min.", "BoltzTraP2, band interpolation and Boltzmann transport, 4 runs (20 atoms): from 5 s (12 bands, 51 irreducible k-points) to 9 s (13 bands, 654 irreducible k-points) on 4 vCPUs (AMD EPYC), summing to 25 s.", "Together these used 2.4 vCPU-hours."]}}